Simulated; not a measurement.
{"material": "P6₃/mmc WS₂(0001) on I-42m Cu₂CdSiTe₄(103)", "family": "junctions of semiconductors and insulators", "design": {"substrate": "Cu2CdSiTe4", "film": "WS2", "fit": 1}, "method": "One abrupt interface between two stoichiometric slabs in vacuum, at 0 K, with the film strained to the substrate. Indices are on the axes of each space group's standard setting. Each crystal was relaxed beforehand in r²SCAN+rVV10 in VASP. The learned potential PET-MAD ranked its faces and endings, and with D3 chose the arrangement, and but for magnetic metals and some other magnets set the film's thinning and inner displacements and each slab's far face, which DFT holds as they are. r²SCAN+rVV10 in our DFT code (PAW, 480 eV, dipole correction) relaxed up to 6 Å on each side of the interface, and the same atoms of each slab alone, for up to three pairs of endings. The values are those of the pair with the highest work of separation less the cost of its two cuts, which is the potential's less what the bare slabs gain in DFT. Band edges are those of the unstrained bulk crystals in HSE06, plus any spin–orbit shift from r²SCAN in VASP, lined up by the atoms' potentials in each slab's middle, and followed to the interface along any field there.", "check_against_measurements": {"summary": "The valence offsets were compared with published measurements on 103 pairs, whatever face was measured, and the conduction offsets on 40, many of them derived from measured gaps. They were 0.91 and 0.93 eV off (root mean square). Half of the valence offsets were within 0.38 eV, but 19 missed by over 1 eV, and the worst by 3.9 eV. Sorted afterwards, those with a face that is said to be made neutral by a partly filled plane, or with a warning of a field, did no better than predicting no change, and those with a gap of over 6 eV were about 1.2 eV off. The work and the dipole are unchecked. About a fifth of the library was added after this comparison: most of its magnets, ordered alloys and semimetals, every crystal of over 24 atoms, and those with Pr, Nd or a noble gas.", "properties": {"valence offset": {"bar": "missed, with a mean error in a change of 0.92 eV, against a bar of 0.35 and 1.76 for predicting no change", "least_change_taken_as_resolved": "0.95 eV"}, "conduction offset": {"bar": "missed, with a mean error in a change of 0.70 eV, against a bar of 0.35 and 1.42 for predicting no change", "least_change_taken_as_resolved": "0.95 eV"}}}, "known_limit": "Our DFT code often warns that a k-mesh, which is shifted off Γ, lacks the crystal's symmetry. For 107 bulk crystals with that warning, the HSE06 gaps were within 0.1 eV of VASP's. Its effect on the slabs is untested.", "warnings": ["Nothing tests how far the two crystals would react in time, or whether this interface could be grown. Other faces, endings or oxygen contents can give very different values."], "caution": "Some of these results are doubtful; see the notes after them.", "substrate": {"formula": "Cu2CdSiTe4", "space_group": "I-42m", "lattice_lengths_A": [6.119, 6.119, 11.788], "face": "(103)", "cells_in_the_ending": 1, "outer_planes_before_relaxing": "Cu, Te at 0.4 Å, Cd at 0.8 Å, Te at 1.3 Å", "on_the_relaxed_bare_face": "each element's outermost atom lies at a depth of 0.0 Å for Te, 0.8 Å for Cu, 1.1 Å for Cd and 2.1 Å for Si", "hse06_gap_eV": 1.14, "r2scan_rvv10_gap_without_spin_orbit_coupling_eV": 0.75, "spin_orbit_coupling_included": true, "bare_ionisation_energy_eV": 5.03, "bare_electron_affinity_eV": 3.89}, "film": {"formula": "WS2", "space_group": "P6_3/mmc", "lattice_lengths_A": [3.167, 3.167, 12.419], "face": "(0001)", "cells_in_the_ending": 1, "outer_planes_before_relaxing": "S, W at 1.6 Å", "on_the_relaxed_bare_face": "each element's outermost atom lies at a depth of 0.0 Å for S and 1.6 Å for W", "note": "The lattice lengths are the unstrained crystal's, and the bare levels the strained film's.", "hse06_gap_eV": 1.5, "r2scan_rvv10_gap_without_spin_orbit_coupling_eV": 1.11, "spin_orbit_coupling_included": true, "bare_ionisation_energy_eV": 5.34, "bare_electron_affinity_eV": 3.84}, "fit": "8 cells of WS₂(0001) on 1 of Cu₂CdSiTe₄(103), with [11-20] along [010], in 66.8 Å² and 152 atoms; the film is strained by −0.6% and −3.4% in the plane and +1.6% along its normal", "values": {"valence_offset_eV": -0.6, "conduction_offset_eV": -0.24, "work_of_separation_J_per_m2": 0.25, "shortest_distance_across_A": 2.31, "interface_dipole_eV": -0.29, "alignment": "staggered (type II), with the lower conduction edge in WS₂ and the higher valence edge in Cu₂CdSiTe₄"}, "standard_errors": {}, "definitions": {"valence_offset_eV": "The film's valence edge less the substrate's.", "conduction_offset_eV": "The film's conduction edge less the substrate's.", "work_of_separation_J_per_m2": "The energy to part the interface into two relaxed slabs, with the film still strained.", "shortest_distance_across_A": "The shortest distance between an atom of the substrate and one of the film.", "interface_dipole_eV": "How far joining raises the film's levels against the substrate's, from where a common vacuum level puts them."}, "search": ["the learned potential PET-MAD, with D3's dispersion, relaxed 32 placings of 2 pairs of endings, and has a work of separation of 0.34 J/m² for this one", "Cu₂CdSiTe₄ ends, before relaxing and in one cell of its face, in Cu, Te at 0.4 Å, Cd at 0.8 Å, Te at 1.3 Å", "WS₂ ends, before relaxing and in one cell of its face, in S, W at 1.6 Å"], "other_endings": ["in the same DFT with Cu₂CdSiTe₄ ending in Te, Si at 0.6 Å, CuTe at 1.3 Å, Te at 1.8 Å, which ranks 0.04 J/m² behind: valence offset −0.10 eV, conduction offset +0.27 eV, dipole +0.12 eV and work of separation 0.20 J/m², with a bare ionisation energy of 5.13 eV for Cu₂CdSiTe₄ and S–Te nearest across (its joined cell's furthest atom, of Si, moved 0.97 Å)"], "bonding": "shortest distance across 2.31 Å (S–Cu, the film's atom first); contacts within 1.17 times their covalent radii and 0.7 Å of both atoms' shortest: S–Cu 1.5 per nm² at 2.31 Å", "structure": {"cell_A": [[6.119, 0.0, 0.0], [-3.06, 10.908, 0.0], [0.0, 0.0, 60.48]], "symbols": "Te Si Te Cu Te Cd Te Cu Te Si Te Cu Te Cd Te Cu Te Si Te Cu Te Cd Te Cu Te Si Te Cu Te Cd Te Cu Te Si Te Cu Te Cd Te Cu Te Si Te Cu Te Cd Te Cu Te Si Te Cu Te Cd Te Cu S W S S W S S W S S W S S W S S W S S W S S W S S W S S W S S W S S W S S W S S W S S W S S W S S W S S W S S W S S W S S W S S W S S W S S W S S W S S W S S W S S W S S W S S W S S W S S W S", "substrate_atoms": 56, "positions_from_the_learned_potential_A": [[1.33, 1.29, 6.71], [-2.6, 10.26, 7.83], [-1.55, 8.08, 7.5], [3.48, 6.17, 8.72], [4.89, 4.12, 8.33], [3.13, 1.99, 8.8], [1.57, 10.47, 9.34], [-0.15, 8.53, 9.62], [1.35, 6.48, 9.98], [0.0, 4.39, 10.5], [1.43, 2.36, 11.07], [-0.01, 0.26, 11.32], [-1.43, 9.24, 11.73], [3.06, 6.98, 12.16], [4.71, 4.73, 12.61], [3.06, 2.81, 12.99], [4.46, 0.69, 13.24], [-0.0, 9.55, 13.82], [1.4, 7.51, 14.4], [-0.0, 5.39, 14.64], [1.65, 3.47, 15.02], [-0.0, 1.22, 15.47], [-1.4, 9.88, 15.91], [3.06, 7.96, 16.3], [4.46, 5.84, 16.54], [3.06, 3.79, 17.12], [4.46, 1.75, 17.7], [-0.0, 10.54, 17.95], [1.65, 8.62, 18.33], [-0.0, 6.37, 18.78], [1.65, 4.12, 19.22], [-0.0, 2.2, 19.6], [1.4, 0.08, 19.85], [3.06, 8.94, 20.43], [-1.65, 6.9, 21.01], [3.06, 4.78, 21.26], [4.71, 2.86, 21.64], [3.06, 0.61, 22.08], [1.65, 9.27, 22.53], [-0.0, 7.35, 22.91], [1.4, 5.23, 23.16], [-0.0, 3.18, 23.74], [1.41, 1.15, 24.29], [3.03, 9.95, 24.6], [-1.42, 8.0, 24.91], [3.03, 5.76, 25.46], [4.65, 3.46, 25.79], [2.82, 1.63, 26.39], [1.33, 10.44, 26.46], [0.03, 8.3, 26.98], [1.39, 6.26, 27.72], [0.46, 3.91, 27.31], [1.93, 2.43, 28.62], [0.5, 0.17, 28.13], [-1.3, 8.74, 29.04], [2.87, 7.18, 29.56], [1.11, 7.75, 53.77], [2.64, 6.83, 52.19], [1.11, 7.75, 50.61], [2.65, 6.83, 47.55], [1.12, 7.74, 45.97], [2.65, 6.83, 44.39], [1.12, 7.74, 41.24], [2.65, 6.82, 39.66], [1.12, 7.74, 38.08], [2.65, 6.82, 34.99], [1.12, 7.75, 33.42], [2.66, 6.85, 31.8], [2.64, 5.02, 53.77], [4.17, 4.1, 52.19], [2.64, 5.02, 50.61], [4.18, 4.1, 47.55], [2.65, 5.02, 45.97], [4.18, 4.1, 44.39], [2.65, 5.01, 41.24], [4.18, 4.09, 39.66], [2.65, 5.01, 38.08], [4.17, 4.11, 35.0], [2.65, 5.01, 33.4], [4.19, 4.09, 31.83], [-1.95, 7.75, 53.77], [-0.42, 6.83, 52.19], [-1.95, 7.75, 50.61], [-0.41, 6.83, 47.55], [-1.94, 7.74, 45.97], [-0.41, 6.83, 44.39], [-1.94, 7.74, 41.24], [-0.41, 6.82, 39.66], [-1.94, 7.74, 38.08], [-0.41, 6.82, 35.01], [-1.94, 7.74, 33.43], [-0.4, 6.82, 31.85], [-0.42, 5.02, 53.77], [1.11, 4.1, 52.19], [-0.42, 5.02, 50.61], [1.12, 4.1, 47.55], [-0.41, 5.02, 45.97], [1.12, 4.1, 44.39], [-0.41, 5.01, 41.24], [1.12, 4.09, 39.66], [-0.41, 5.01, 38.08], [1.13, 4.11, 35.0], [-0.41, 5.01, 33.42], [1.11, 4.09, 31.83], [1.11, 2.29, 53.77], [2.64, 1.38, 52.19], [1.11, 2.29, 50.61], [2.65, 1.37, 47.55], [1.12, 2.29, 45.97], [2.65, 1.37, 44.39], [1.12, 2.28, 41.24], [2.65, 1.37, 39.66], [1.12, 2.28, 38.08], [2.65, 1.38, 35.03], [1.12, 2.29, 33.43], [2.65, 1.35, 31.87], [4.17, 2.29, 53.77], [5.7, 1.38, 52.19], [4.17, 2.29, 50.61], [5.71, 1.37, 47.55], [4.18, 2.29, 45.97], [5.71, 1.37, 44.39], [4.18, 2.28, 41.24], [5.71, 1.37, 39.66], [4.18, 2.28, 38.08], [5.71, 1.39, 35.03], [4.18, 2.29, 33.44], [5.71, 1.36, 31.86], [2.64, 10.47, 53.77], [-1.95, 9.56, 52.19], [2.64, 10.47, 50.61], [-1.94, 9.55, 47.55], [2.65, 10.47, 45.97], [-1.94, 9.55, 44.39], [2.65, 10.46, 41.24], [-1.94, 9.55, 39.66], [2.65, 10.46, 38.08], [-1.94, 9.54, 35.04], [2.63, 10.48, 33.47], [-1.95, 9.58, 31.91], [-0.42, 10.47, 53.77], [1.11, 9.56, 52.19], [-0.42, 10.47, 50.61], [1.12, 9.55, 47.55], [-0.41, 10.47, 45.97], [1.12, 9.55, 44.39], [-0.41, 10.46, 41.24], [1.12, 9.55, 39.66], [-0.41, 10.46, 38.08], [1.11, 9.53, 35.04], [-0.41, 10.47, 33.47], [1.12, 9.57, 31.87]], "relaxed_positions_A": [[1.33, 1.29, 6.71], [-2.6, 10.26, 7.83], [-1.55, 8.08, 7.5], [3.48, 6.17, 8.72], [4.89, 4.12, 8.33], [3.13, 1.99, 8.8], [1.57, 10.47, 9.34], [-0.15, 8.53, 9.62], [1.35, 6.48, 9.98], [0.0, 4.39, 10.5], [1.43, 2.36, 11.07], [-0.01, 0.26, 11.32], [-1.43, 9.24, 11.73], [3.06, 6.98, 12.16], [4.71, 4.73, 12.61], [3.06, 2.81, 12.99], [4.46, 0.69, 13.24], [0.0, 9.55, 13.82], [1.4, 7.51, 14.4], [0.0, 5.39, 14.64], [1.65, 3.47, 15.02], [0.0, 1.22, 15.47], [-1.4, 9.88, 15.91], [3.06, 7.96, 16.3], [4.46, 5.84, 16.54], [3.06, 3.79, 17.12], [4.46, 1.75, 17.7], [0.0, 10.54, 17.95], [1.65, 8.62, 18.33], [0.0, 6.37, 18.78], [1.65, 4.12, 19.22], [0.0, 2.2, 19.6], [1.4, 0.08, 19.85], [3.06, 8.94, 20.43], [-1.65, 6.9, 21.01], [3.06, 4.78, 21.26], [4.71, 2.86, 21.64], [3.06, 0.61, 22.08], [1.65, 9.27, 22.53], [0.0, 7.35, 22.91], [1.4, 5.23, 23.16], [0.0, 3.18, 23.74], [1.41, 1.14, 24.3], [3.05, 9.94, 24.59], [-1.42, 7.97, 24.91], [3.04, 5.73, 25.44], [4.66, 3.44, 25.82], [2.85, 1.61, 26.37], [1.34, 10.41, 26.44], [0.05, 8.26, 26.96], [1.4, 6.22, 27.72], [0.42, 3.91, 27.38], [1.92, 2.39, 28.6], [0.51, 0.15, 28.03], [-1.28, 8.74, 29.03], [2.9, 7.18, 29.53], [1.11, 7.78, 53.86], [2.64, 6.86, 52.28], [1.11, 7.78, 50.7], [2.65, 6.86, 47.64], [1.12, 7.78, 46.06], [2.65, 6.86, 44.47], [1.12, 7.77, 41.33], [2.65, 6.85, 39.75], [1.12, 7.77, 38.17], [2.65, 6.83, 35.0], [1.12, 7.76, 33.43], [2.66, 6.86, 31.81], [2.64, 5.05, 53.86], [4.17, 4.14, 52.28], [2.64, 5.05, 50.7], [4.18, 4.13, 47.64], [2.65, 5.05, 46.06], [4.18, 4.13, 44.47], [2.65, 5.04, 41.33], [4.18, 4.12, 39.75], [2.65, 5.04, 38.17], [4.17, 4.13, 35.02], [2.65, 5.03, 33.41], [4.19, 4.1, 31.84], [-1.95, 7.78, 53.86], [-0.42, 6.86, 52.28], [-1.95, 7.78, 50.7], [-0.41, 6.86, 47.64], [-1.94, 7.78, 46.06], [-0.41, 6.86, 44.47], [-1.94, 7.77, 41.33], [-0.41, 6.85, 39.75], [-1.94, 7.77, 38.17], [-0.4, 6.84, 35.02], [-1.93, 7.76, 33.44], [-0.41, 6.84, 31.85], [-0.42, 5.05, 53.86], [1.11, 4.14, 52.28], [-0.42, 5.05, 50.7], [1.12, 4.13, 47.64], [-0.41, 5.05, 46.06], [1.12, 4.13, 44.47], [-0.41, 5.04, 41.33], [1.12, 4.12, 39.75], [-0.41, 5.04, 38.17], [1.13, 4.12, 35.02], [-0.41, 5.03, 33.43], [1.11, 4.1, 31.84], [1.11, 2.32, 53.86], [2.64, 1.41, 52.28], [1.11, 2.33, 50.7], [2.65, 1.41, 47.64], [1.12, 2.32, 46.06], [2.65, 1.41, 44.47], [1.12, 2.31, 41.33], [2.65, 1.4, 39.75], [1.12, 2.31, 38.17], [2.65, 1.4, 35.05], [1.12, 2.3, 33.45], [2.65, 1.37, 31.88], [4.17, 2.32, 53.86], [5.7, 1.41, 52.28], [4.17, 2.33, 50.7], [5.71, 1.41, 47.64], [4.18, 2.32, 46.06], [5.71, 1.41, 44.47], [4.18, 2.31, 41.33], [5.71, 1.4, 39.75], [4.18, 2.31, 38.17], [5.71, 1.41, 35.05], [4.18, 2.31, 33.45], [5.71, 1.38, 31.87], [2.64, 10.51, 53.86], [-1.95, 9.59, 52.28], [2.64, 10.51, 50.7], [-1.94, 9.59, 47.64], [2.65, 10.5, 46.06], [-1.94, 9.59, 44.47], [2.65, 10.5, 41.33], [-1.94, 9.58, 39.75], [2.65, 10.5, 38.17], [-1.94, 9.56, 35.06], [2.64, 10.49, 33.49], [-1.96, 9.6, 31.92], [-0.42, 10.51, 53.86], [1.11, 9.59, 52.28], [-0.42, 10.51, 50.7], [1.12, 9.59, 47.64], [-0.41, 10.5, 46.06], [1.12, 9.59, 44.47], [-0.41, 10.5, 41.33], [1.12, 9.58, 39.75], [-0.41, 10.5, 38.17], [1.11, 9.55, 35.06], [-0.41, 10.49, 33.48], [1.12, 9.59, 31.88]], "largest_force_eV_per_A": 0.013}, "notes_on_the_results": {"warnings": ["Alone, the slab of Cu₂CdSiTe₄ has rearranged, moving an atom of Cu by 1.2 Å. Its bare levels are that slab's, and the work is measured against it."]}, "run_times": ["structure search with the learned potential PET-MAD and D3 (152 atoms): 384 s on 16 vCPUs (Intel Xeon).", "r²SCAN+rVV10 potentials and edges of a bulk crystal in our DFT code, 2 runs (6 to 8 atoms): 7 to 8 s each on 16 vCPUs (AMD EPYC).", "HSE06 band edges of a bulk crystal in our DFT code, 2 runs (6 to 8 atoms): 10 to 15 s each on 16 vCPUs (AMD EPYC).", "r²SCAN+rVV10 relaxation of a slab in our DFT code, 5 runs (56 to 152 atoms): 84 to 987 s each on 16 vCPUs (AMD EPYC).", "r²SCAN+rVV10 single point of a slab in our DFT code, 5 runs (56 to 152 atoms): 40 to 357 s each on 16 vCPUs (AMD EPYC, Intel Xeon)."]}